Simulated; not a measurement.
{"material": "Fm-3m Fe₃Si(111) on P6₃/mmc MoSe₂(0001)", "family": "metals on semiconductors and insulators", "design": {"substrate": "MoSe2", "film": "Fe3Si", "fit": 1}, "method": "One abrupt interface between two stoichiometric slabs in vacuum, at 0 K, with the film strained to the substrate. Indices are on the axes of each space group's standard setting. Each crystal was relaxed beforehand in r²SCAN+rVV10 in VASP. The learned potential PET-MAD ranked its faces and endings, and with D3 chose the arrangement, and but for magnetic metals and some other magnets set the film's thinning and inner displacements and each slab's far face, which DFT holds as they are. r²SCAN+rVV10 in our DFT code (PAW, 480 eV, dipole correction) relaxed up to 6 Å on each side of the interface, and the same atoms of each slab alone, for up to three pairs of endings. The values are those of the pair with the highest work of separation less the cost of its two cuts, which is the potential's less what the bare slabs gain in DFT. Band edges are those of the unstrained bulk crystals in HSE06, plus any spin–orbit shift from r²SCAN in VASP, lined up by the atoms' potentials in each slab's middle, and followed to the interface along any field there.", "check_against_measurements": {"summary": "The barriers were compared with published measurements on 249 pairs, whatever face was measured and with a pair's two barriers related by its measured gap, and were 0.45 eV off for electrons and 0.53 for holes (root mean square), with the largest misses on wide gaps. Their differences between two substrates under one metal beat predicting none, though for electrons only narrowly without the gaps of over 5 eV, but those between two metals on one substrate didn't: they were 0.44 eV off against 0.38, though 70% of those measured at 0.2 eV or more had the right sign. The works were compared with those of 62 pairs, mostly from liquid drops on ceramics or glass and then raised by 28% (the median by which the solid metals' calculated surface energies exceed their liquids' measured surface tensions), and were 0.76 J/m² too high on average, most of all on nitrides, SiC and diamond, and their differences were worse than predicting none (1.04 against 0.54 J/m²). The dipole is unchecked. Where two metals' barriers were calculated to differ by 0.65 eV or more, the measured difference was typically a third of that, so a ranking of metals is the calculation's, and may not hold in real contacts. The 25 electron barriers that were calculated at 0.6 eV or less, with 1.5 eV or more for holes, were 0.5 eV too low on average. About a fifth of the library was added after this comparison: most of its magnets, ordered alloys and semimetals, every crystal of over 24 atoms, and those with Pr, Nd or a noble gas. Eleven electron barriers with those metals, seven of them Cr's, were then 0.77 eV off, or 0.43 without Cr on BN, which was 2.2 eV too low. Three more were stopped unfinished.", "properties": {"electron barrier": {"bar": "missed, with an error in a change of substrate of 0.63 eV, against a bar of 0.40 and 1.31 for predicting no change", "least_change_taken_as_resolved": "0.65 eV"}, "hole barrier": {"bar": "missed, with an error in a change of substrate of 0.80 eV, against a bar of 0.40 and 1.71 for predicting no change", "least_change_taken_as_resolved": "0.8 eV"}}, "failed": {"a barrier's change between two metals on one substrate": "an error of 0.44 eV, against a bar of 0.40 and 0.38 for predicting no change", "work of separation": "an error in a change of 1.04 J/m², against a bar of 0.45 and 0.54 for predicting no change"}}, "known_limit": "Against measurements of liquid metals on crystals with a gap, this method's works of separation did worse than predicting no change. They are those of ideal, clean faces, and can be many times the measured ones, above all on diamond, SiC and nitrides.", "warnings": ["r²SCAN often makes a magnetic metal's moments too large, as it may Fe₃Si's.", "Nothing tests how far the two crystals would react in time, or whether this interface could be grown. Other faces, endings or oxygen contents can give very different values."], "substrate": {"formula": "MoSe2", "space_group": "P6_3/mmc", "lattice_lengths_A": [3.31, 3.31, 13.126], "face": "(0001)", "cells_in_the_ending": 1, "outer_planes_before_relaxing": "Se, Mo at 1.7 Å", "on_the_relaxed_bare_face": "each element's outermost atom lies at a depth of 0.0 Å for Se and 1.7 Å for Mo", "hse06_gap_eV": 1.4, "r2scan_rvv10_gap_without_spin_orbit_coupling_eV": 1.0, "spin_orbit_coupling_included": true, "bare_ionisation_energy_eV": 5.4, "bare_electron_affinity_eV": 4.0}, "film": {"formula": "Fe3Si", "space_group": "Fm-3m", "lattice_lengths_A": [5.609, 5.609, 5.609], "face": "(111)", "cells_in_the_ending": 1, "outer_planes_before_relaxing": "Fe, Fe at 0.8 Å, Fe at 1.6 Å, Si at 2.4 Å", "on_the_relaxed_bare_face": "each element's outermost atom lies at a depth of 0.0 Å for Fe and 2.6 Å for Si", "note": "The lattice lengths are the unstrained crystal's, and the bare levels the strained film's.", "bare_work_function_eV": 3.97}, "fit": "3 cells of Fe₃Si(111) on 4 of MoSe₂(0001), with [11-2] along [11-20], in 38.0 Å² and 96 atoms; the film is strained by −3.6% and −3.6% in the plane and +4.0% along its normal", "values": {"electron_barrier_eV": 0.4, "hole_barrier_eV": 1.0, "work_of_separation_J_per_m2": 1.31, "shortest_distance_across_A": 2.44, "interface_dipole_eV": -0.43}, "standard_errors": {}, "definitions": {"electron_barrier_eV": "The substrate's conduction edge less the Fermi level.", "hole_barrier_eV": "The Fermi level less the substrate's valence edge.", "work_of_separation_J_per_m2": "The energy to part the interface into two relaxed slabs, with the film still strained.", "shortest_distance_across_A": "The shortest distance between an atom of the substrate and one of the film.", "interface_dipole_eV": "How far joining raises the film's levels against the substrate's, from where a common vacuum level puts them."}, "search": ["the learned potential PET-MAD, with D3's dispersion, relaxed 30 placings of 3 pairs of endings, and has a work of separation of 1.76 J/m² for this one", "MoSe₂ ends, before relaxing and in one cell of its face, in Se, Mo at 1.7 Å", "Fe₃Si ends, before relaxing and in one cell of its face, in Fe, Fe at 0.8 Å, Fe at 1.6 Å, Si at 2.4 Å", "the potential has no spin, and was given Cr in place of Fe", "in the search, magnetic Fe₃Si kept its bulk's structure throughout"], "other_endings": ["in the same DFT with Fe₃Si ending in Fe, Fe at 0.8 Å, Si at 1.6 Å, Fe at 2.4 Å, which ranks 0.24 J/m² behind: electron barrier 0.59 eV, hole barrier 0.82 eV, dipole −0.19 eV and work of separation 1.31 J/m², with a bare work function of 4.39 eV for Fe₃Si and Fe–Se nearest across (its joined cell's furthest atom, of Se, moved 0.18 Å)", "in the same DFT with Fe₃Si ending in Si, Fe at 0.8 Å, Fe at 1.6 Å, Fe at 2.4 Å, which ranks 0.81 J/m² behind: electron barrier 0.65 eV, hole barrier 0.75 eV, dipole +0.31 eV and work of separation 0.46 J/m², with a bare work function of 4.96 eV for Fe₃Si and Si–Se nearest across (its joined cell's furthest atom, of Si, moved 0.29 Å)"], "bonding": "shortest distance across 2.44 Å (Fe–Se, the film's atom first); contacts within 1.17 times their covalent radii and 0.7 Å of both atoms' shortest: Fe–Se 10.5 per nm² at 2.44–2.52 Å", "magnetism": ["bulk Fe₃Si is ferromagnetic, with 2.1 to 2.6 µB on Fe and 6.5 µB for each formula unit, which came lowest from 10 collinear starts in VASP's r²SCAN before it was relaxed, by 89 meV for each magnetic atom; longer and non-collinear orders weren't tried, and the real crystal's may differ", "in our DFT code's spheres, which differ from VASP's, its magnetic atoms nearest the interface have 2.8 to 3.0 µB on Fe, against 2.6 to 3.2 µB on Fe at the bare face; inside the slab they have 1.9 µB on Fe", "with spins started as in the bulk, the joined cell has 80.2 µB, and its parts 79.3"], "moments_of_the_structures_atoms_bohr_magnetons": [-0.0, 0.0, 0.0, -0.0, 0.0, 0.0, 0.0, 0.0, 0.0, 0.0, 0.03, 0.01, -0.0, 0.0, 0.0, -0.0, 0.0, 0.0, 0.0, 0.0, 0.0, 0.0, 0.03, 0.01, 0.0, -0.0, 0.0, 0.0, 0.0, 0.0, 0.0, 0.0, 0.0, 0.0, 0.03, 0.01, 0.0, 0.0, 0.0, 0.0, 0.0, 0.0, 0.0, 0.0, 0.0, 0.0, 0.01, 0.01, -0.14, 2.14, 2.63, 2.0, -0.08, 1.91, 2.61, 1.9, -0.08, 1.87, 2.64, 2.44, -0.07, 2.66, 2.82, 3.01, -0.14, 2.14, 2.63, 1.99, -0.08, 1.92, 2.61, 1.9, -0.08, 1.88, 2.64, 1.69, -0.07, 2.65, 2.56, 2.99, -0.14, 2.14, 2.63, 2.0, -0.08, 1.92, 2.61, 1.89, -0.08, 1.87, 2.64, 1.68, -0.07, 2.65, 2.56, 3.01], "structure": {"cell_A": [[6.62, 0.0, 0.0], [-3.31, 5.733, 0.0], [0.0, 0.0, 51.2]], "symbols": "Se Mo Se Se Mo Se Se Mo Se Se Mo Se Se Mo Se Se Mo Se Se Mo Se Se Mo Se Se Mo Se Se Mo Se Se Mo Se Se Mo Se Se Mo Se Se Mo Se Se Mo Se Se Mo Se Si Fe Fe Fe Si Fe Fe Fe Si Fe Fe Fe Si Fe Fe Fe Si Fe Fe Fe Si Fe Fe Fe Si Fe Fe Fe Si Fe Fe Fe Si Fe Fe Fe Si Fe Fe Fe Si Fe Fe Fe Si Fe Fe Fe", "substrate_atoms": 48, "positions_from_the_learned_potential_A": [[1.66, 0.96, 6.74], [0.0, 1.91, 8.39], [1.66, 0.95, 10.04], [0.0, 1.91, 13.33], [1.66, 0.96, 14.99], [0.0, 1.91, 16.65], [1.66, 0.96, 19.89], [0.0, 1.91, 21.55], [1.66, 0.96, 23.21], [0.01, 1.91, 26.35], [1.58, 1.03, 28.07], [0.01, 1.91, 30.08], [0.0, 3.82, 6.74], [-1.65, 4.78, 8.39], [0.0, 3.82, 10.04], [-1.66, 4.78, 13.33], [0.0, 3.82, 14.99], [-1.66, 4.78, 16.65], [0.0, 3.82, 19.89], [-1.66, 4.78, 21.55], [0.0, 3.82, 23.21], [-1.62, 4.81, 26.43], [-0.01, 3.72, 28.07], [-1.68, 4.8, 29.65], [4.97, 0.96, 6.74], [3.31, 1.91, 8.39], [4.97, 0.95, 10.04], [3.31, 1.91, 13.33], [4.96, 0.96, 14.99], [3.31, 1.91, 16.65], [4.96, 0.96, 19.89], [3.31, 1.91, 21.55], [4.96, 0.96, 23.21], [3.33, 1.88, 26.42], [5.07, 0.99, 28.07], [3.35, 1.93, 29.65], [3.31, 3.82, 6.74], [1.66, 4.78, 8.39], [3.31, 3.82, 10.04], [1.66, 4.78, 13.33], [3.31, 3.82, 14.99], [1.66, 4.78, 16.65], [3.31, 3.82, 19.89], [1.66, 4.78, 21.55], [3.31, 3.82, 23.21], [1.63, 4.78, 26.42], [3.32, 3.82, 28.0], [1.67, 4.74, 29.65], [4.43, 1.91, 44.46], [5.53, 0.0, 43.62], [0.01, 1.91, 42.78], [4.43, 1.91, 41.94], [5.53, 0.0, 41.09], [0.01, 1.91, 40.25], [4.43, 1.91, 39.41], [5.53, 0.0, 38.57], [0.01, 1.91, 37.73], [4.43, 1.91, 36.88], [5.53, 0.0, 36.04], [0.01, 1.91, 35.2], [4.43, 1.91, 34.36], [5.53, 0.0, 33.52], [0.01, 1.91, 32.68], [4.43, 1.91, 31.83], [1.12, 3.83, 44.46], [2.22, 1.91, 43.62], [3.32, 3.83, 42.78], [1.12, 3.83, 41.94], [2.22, 1.91, 41.09], [3.32, 3.83, 40.25], [1.12, 3.83, 39.41], [2.22, 1.91, 38.57], [3.32, 3.83, 37.73], [1.12, 3.83, 36.88], [2.22, 1.91, 36.04], [3.32, 3.83, 35.2], [1.12, 3.83, 34.36], [2.22, 1.91, 33.52], [3.32, 3.83, 32.68], [1.12, 3.83, 31.83], [1.12, 0.0, 44.46], [-1.09, 3.83, 43.62], [3.32, 0.0, 42.78], [1.12, 0.0, 41.94], [-1.09, 3.83, 41.09], [3.32, 0.0, 40.25], [1.12, 0.0, 39.41], [-1.09, 3.83, 38.57], [3.32, 0.0, 37.73], [1.12, 0.0, 36.88], [-1.09, 3.83, 36.04], [3.32, 0.0, 35.2], [1.12, 0.0, 34.36], [-1.09, 3.83, 33.52], [3.32, 0.0, 32.68], [1.12, 0.0, 31.83]], "relaxed_positions_A": [[1.66, 0.96, 6.74], [0.0, 1.91, 8.39], [1.66, 0.95, 10.04], [0.0, 1.91, 13.33], [1.66, 0.96, 14.99], [0.0, 1.91, 16.65], [1.66, 0.96, 19.89], [0.0, 1.91, 21.55], [1.66, 0.96, 23.21], [0.01, 1.91, 26.46], [1.67, 0.97, 28.11], [0.01, 1.91, 29.81], [0.0, 3.82, 6.74], [-1.65, 4.78, 8.39], [0.0, 3.82, 10.04], [-1.66, 4.78, 13.33], [0.0, 3.82, 14.99], [-1.66, 4.78, 16.65], [0.0, 3.82, 19.89], [-1.66, 4.78, 21.55], [0.0, 3.82, 23.21], [-1.66, 4.79, 26.45], [-0.01, 3.82, 28.11], [-1.67, 4.8, 29.77], [4.97, 0.96, 6.74], [3.31, 1.91, 8.39], [4.97, 0.95, 10.04], [3.31, 1.91, 13.33], [4.96, 0.96, 14.99], [3.31, 1.91, 16.65], [4.96, 0.96, 19.89], [3.31, 1.91, 21.55], [4.96, 0.96, 23.21], [3.33, 1.91, 26.45], [4.98, 0.94, 28.11], [3.34, 1.92, 29.77], [3.31, 3.82, 6.74], [1.66, 4.78, 8.39], [3.31, 3.82, 10.04], [1.66, 4.78, 13.33], [3.31, 3.82, 14.99], [1.66, 4.78, 16.65], [3.31, 3.82, 19.89], [1.66, 4.78, 21.55], [3.31, 3.82, 23.21], [1.65, 4.77, 26.45], [3.32, 3.82, 28.1], [1.65, 4.76, 29.77], [4.42, 1.9, 44.85], [5.52, -0.01, 44.01], [0.0, 1.9, 43.16], [4.42, 1.9, 42.32], [5.52, -0.01, 41.48], [0.0, 1.9, 40.64], [4.42, 1.9, 39.8], [5.52, -0.01, 38.95], [0.0, 1.9, 38.11], [4.41, 1.9, 37.31], [5.53, 0.01, 36.45], [0.0, 1.9, 35.46], [4.24, 1.9, 34.82], [5.7, 0.31, 33.76], [0.01, 1.93, 32.25], [4.03, 1.89, 32.2], [1.11, 3.81, 44.85], [2.21, 1.9, 44.01], [3.31, 3.81, 43.16], [1.11, 3.81, 42.32], [2.21, 1.9, 41.48], [3.31, 3.81, 40.64], [1.11, 3.81, 39.8], [2.21, 1.9, 38.95], [3.31, 3.81, 38.11], [1.11, 3.81, 37.31], [2.18, 1.9, 36.46], [3.31, 3.81, 35.69], [1.2, 3.98, 34.81], [1.86, 1.91, 33.79], [3.33, 3.81, 33.38], [1.34, 4.21, 32.2], [1.11, -0.01, 44.85], [-1.1, 3.81, 44.01], [3.31, -0.01, 43.16], [1.11, -0.01, 42.32], [-1.1, 3.81, 41.48], [3.31, -0.01, 40.64], [1.11, -0.01, 39.8], [-1.1, 3.81, 38.95], [3.31, -0.01, 38.11], [1.11, -0.01, 37.31], [-1.09, 3.79, 36.46], [3.31, -0.01, 35.69], [1.19, -0.16, 34.82], [-0.92, 3.52, 33.79], [3.3, -0.01, 33.37], [1.29, -0.34, 32.2]], "largest_force_eV_per_A": 0.054}, "run_times": ["structure search with the learned potential PET-MAD and D3 (96 atoms): 131 s on 16 vCPUs (AMD EPYC).", "r²SCAN+rVV10 potentials and edges of a bulk crystal in our DFT code (6 atoms): 5 s on 16 vCPUs (AMD EPYC).", "HSE06 band edges of a bulk crystal in our DFT code (6 atoms): 9 s on 16 vCPUs (AMD EPYC).", "r²SCAN+rVV10 relaxation of a slab in our DFT code, 9 runs (48 to 96 atoms): 168 to 4,127 s each on 16 vCPUs (AMD EPYC, Intel Xeon).", "r²SCAN+rVV10 single point of a slab in our DFT code, 3 runs (96 atoms): 374 to 815 s each on 60 vCPUs (AMD EPYC, Intel Xeon).", "r²SCAN+rVV10 single point of a slab in our DFT code, 4 runs (48 atoms): 70 to 537 s each on 16 vCPUs (AMD EPYC, Intel Xeon)."]}